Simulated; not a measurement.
{"material": "R-3m NaYS₂(0001) on P-3m1 Ag₂BaS₂(0001)", "family": "junctions of semiconductors and insulators", "design": {"substrate": "Ag2BaS2", "film": "NaYS2", "fit": 1}, "method": "One abrupt interface between two stoichiometric slabs in vacuum, at 0 K, with the film strained to the substrate. Indices are on the axes of each space group's standard setting. Each crystal was relaxed beforehand in r²SCAN+rVV10 in VASP. The learned potential PET-MAD ranked its faces and endings, and with D3 chose the arrangement, and but for magnetic metals and some other magnets set the film's thinning and inner displacements and each slab's far face, which DFT holds as they are. r²SCAN+rVV10 in our DFT code (PAW, 480 eV, dipole correction) relaxed up to 6 Å on each side of the interface, and the same atoms of each slab alone, for up to three pairs of endings. The values are those of the pair with the highest work of separation less the cost of its two cuts, which is the potential's less what the bare slabs gain in DFT. Band edges are those of the unstrained bulk crystals in HSE06, plus any spin–orbit shift from r²SCAN in VASP, lined up by the atoms' potentials in each slab's middle, and followed to the interface along any field there.", "check_against_measurements": {"summary": "The valence offsets were compared with published measurements on 103 pairs, whatever face was measured, and the conduction offsets on 40, many of them derived from measured gaps. They were 0.91 and 0.93 eV off (root mean square). Half of the valence offsets were within 0.38 eV, but 19 missed by over 1 eV, and the worst by 3.9 eV. Sorted afterwards, those with a face that is said to be made neutral by a partly filled plane, or with a warning of a field, did no better than predicting no change, and those with a gap of over 6 eV were about 1.2 eV off. The work and the dipole are unchecked. About a fifth of the library was added after this comparison: most of its magnets, ordered alloys and semimetals, every crystal of over 24 atoms, and those with Pr, Nd or a noble gas.", "properties": {"valence offset": {"bar": "missed, with a mean error in a change of 0.92 eV, against a bar of 0.35 and 1.76 for predicting no change", "least_change_taken_as_resolved": "0.95 eV"}, "conduction offset": {"bar": "missed, with a mean error in a change of 0.70 eV, against a bar of 0.35 and 1.42 for predicting no change", "least_change_taken_as_resolved": "0.95 eV"}}}, "known_limit": "Our DFT code often warns that a k-mesh, which is shifted off Γ, lacks the crystal's symmetry. For 107 bulk crystals with that warning, the HSE06 gaps were within 0.1 eV of VASP's. Its effect on the slabs is untested.", "warnings": ["Nothing tests how far the two crystals would react in time, or whether this interface could be grown. Other faces, endings or oxygen contents can give very different values."], "caution": "Some of these results are doubtful; see the notes after them.", "substrate": {"formula": "Ag2BaS2", "space_group": "P-3m1", "lattice_lengths_A": [4.353, 4.353, 7.203], "face": "(0001)", "cells_in_the_ending": 1, "outer_planes_before_relaxing": "Ag, S at 0.9 Å, Ba at 2.7 Å", "on_the_relaxed_bare_face": "each element's outermost atom lies at a depth of 0.0 Å for Ag, 0.5 Å for S and 2.4 Å for Ba", "hse06_gap_eV": 1.99, "r2scan_rvv10_gap_without_spin_orbit_coupling_eV": 1.36, "spin_orbit_coupling_included": true, "bare_ionisation_energy_eV": 5.6, "bare_electron_affinity_eV": 3.61}, "film": {"formula": "NaYS2", "space_group": "R-3m", "lattice_lengths_A": [3.959, 3.959, 19.667], "face": "(0001)", "cells_in_the_ending": 2, "outer_planes_before_relaxing": "Na, S₂ at 1.8 Å", "on_the_relaxed_bare_face": "each element's outermost atom lies at a depth of 0.0 Å for Na, 1.4 Å for S and 3.0 Å for Y", "note": "The lattice lengths are the unstrained crystal's, and the bare levels the strained film's.", "hse06_gap_eV": 3.18, "r2scan_rvv10_gap_without_spin_orbit_coupling_eV": 2.63, "spin_orbit_coupling_included": true, "bare_ionisation_energy_eV": 3.19, "bare_electron_affinity_eV": 0.01}, "fit": "4 cells of NaYS₂(0001) on 3 of Ag₂BaS₂(0001), with [11-20] along [1-100], in 49.2 Å² and 108 atoms; the film is strained by −4.8% and −4.8% in the plane and +3.5% along its normal", "values": {"valence_offset_eV": -1.04, "conduction_offset_eV": 0.15, "work_of_separation_J_per_m2": 0.99, "shortest_distance_across_A": 2.44, "interface_dipole_eV": -3.45, "alignment": "straddling (type I), with the lower conduction edge in Ag₂BaS₂ and the higher valence edge in Ag₂BaS₂"}, "standard_errors": {}, "definitions": {"valence_offset_eV": "The film's valence edge less the substrate's.", "conduction_offset_eV": "The film's conduction edge less the substrate's.", "work_of_separation_J_per_m2": "The energy to part the interface into two relaxed slabs, with the film still strained.", "shortest_distance_across_A": "The shortest distance between an atom of the substrate and one of the film.", "interface_dipole_eV": "How far joining raises the film's levels against the substrate's, from where a common vacuum level puts them."}, "search": ["the learned potential PET-MAD, with D3's dispersion, relaxed 32 placings, and has a work of separation of 1.07 J/m² for this one", "Ag₂BaS₂ ends, before relaxing and in one cell of its face, in Ag, S at 0.9 Å, Ba at 2.7 Å", "NaYS₂(0001) is made neutral by a partly filled outer plane, and ends, before relaxing and in 2 cells of its face, in Na, S₂ at 1.8 Å"], "other_endings": [], "bonding": "shortest distance across 2.44 Å (S–Ag, the film's atom first); contacts within 1.17 times their covalent radii and 0.7 Å of both atoms' shortest: S–Ag 8.1 per nm² at 2.44–2.89 Å, Na–S 10.2 per nm² at 2.70–3.14 Å, Na–Ag 4.1 per nm² at 2.97–3.07 Å", "structure": {"cell_A": [[0.0, 7.539, 0.0], [-6.529, -3.769, 0.0], [0.0, 0.0, 61.44]], "symbols": "Ag S Ba S Ag Ag S Ba S Ag Ag S Ba S Ag Ag S Ba S Ag Ag S Ba S Ag Ag S Ba S Ag Ag S Ba S Ag Ag S Ba S Ag Ag S Ba S Ag Ag S Ba S Ag Ag S Ba S Ag Ag S Ba S Ag Na S S Y Y S S Na Na S S Y Y S S Na Na S S Y Y S S Na Na S S Y Y S S Na Na S S Y Y S S Na Na S S Y Y S S Na", "substrate_atoms": 60, "positions_from_the_learned_potential_A": [[-2.17, 1.26, 6.85], [-4.35, 2.51, 7.32], [-4.35, 0.0, 9.25], [-2.17, 1.26, 11.09], [-4.35, 2.51, 11.98], [-2.18, 1.26, 13.76], [-4.35, 2.51, 14.62], [-4.35, -0.0, 16.47], [-2.18, 1.26, 18.31], [-4.35, 2.51, 19.18], [-2.18, 1.26, 20.96], [-4.35, 2.51, 21.83], [-4.35, -0.0, 23.67], [-2.18, 1.26, 25.51], [-4.35, 2.51, 26.38], [-2.18, 1.26, 28.16], [-4.34, 2.49, 29.01], [-4.37, 0.03, 30.95], [-2.03, 1.22, 32.73], [-3.33, 1.09, 34.75], [-4.35, 5.02, 6.85], [-6.53, -1.26, 7.32], [-6.53, 3.77, 9.25], [-4.35, 5.02, 11.09], [0.0, 2.51, 11.98], [-4.35, -2.51, 13.76], [0.0, 2.51, 14.62], [0.0, 0.0, 16.47], [-4.35, -2.51, 18.31], [0.0, 2.51, 19.18], [-4.35, -2.51, 20.96], [0.0, 2.51, 21.83], [0.0, 0.0, 23.67], [-4.35, -2.51, 25.51], [0.0, 2.51, 26.38], [-4.35, -2.51, 28.16], [-6.52, -1.24, 29.04], [-6.5, 3.75, 30.83], [-4.39, -2.51, 32.77], [-3.21, 4.0, 34.66], [-6.53, 1.26, 6.85], [-2.17, 6.28, 7.32], [-2.17, 3.77, 9.25], [-6.53, 1.26, 11.09], [-2.18, 6.28, 11.98], [0.0, 5.03, 13.76], [-2.18, 6.28, 14.62], [-2.18, 3.77, 16.47], [0.0, 5.03, 18.31], [-2.18, 6.28, 19.18], [0.0, 5.03, 20.96], [-2.18, 6.28, 21.83], [-2.18, 3.77, 23.67], [0.0, 5.03, 25.51], [-2.18, 6.28, 26.38], [0.0, 5.03, 28.16], [-2.2, -1.26, 29.04], [-2.2, 3.74, 30.92], [-0.07, 5.04, 32.67], [-2.2, -1.26, 33.42], [-6.19, 2.95, 54.59], [-4.02, 2.95, 53.14], [-0.79, 1.06, 53.18], [-1.88, -0.82, 51.57], [-5.11, -2.71, 51.56], [-6.23, 2.95, 49.98], [-2.94, 1.07, 49.97], [-0.78, 1.07, 48.18], [-4.04, 2.95, 48.18], [-5.13, -2.7, 46.38], [-1.87, -0.82, 46.38], [-2.95, 1.07, 44.78], [-6.22, 2.95, 44.78], [-0.78, 1.07, 43.19], [-4.04, 2.95, 43.19], [-1.87, -0.82, 41.39], [-5.13, -2.7, 41.39], [-6.21, 2.95, 39.58], [-2.96, 1.07, 39.58], [-4.04, 2.96, 37.99], [-0.79, 1.05, 38.01], [-1.86, -0.83, 36.37], [-5.15, -2.68, 36.44], [-6.1, 3.08, 34.62], [-6.19, -0.82, 54.59], [-4.02, -0.82, 53.14], [-0.79, 4.83, 53.18], [-1.88, 2.95, 51.57], [-5.11, 1.06, 51.56], [-6.23, -0.82, 49.98], [-2.94, 4.83, 49.97], [-0.78, 4.84, 48.18], [-4.04, -0.82, 48.18], [-5.13, 1.07, 46.38], [-1.87, 2.95, 46.38], [-2.95, 4.83, 44.78], [-6.22, -0.82, 44.78], [-0.78, 4.83, 43.19], [-4.04, -0.82, 43.19], [-1.87, 2.95, 41.39], [-5.13, 1.07, 41.39], [-6.22, -0.82, 39.56], [-2.95, 4.84, 39.57], [-4.03, -0.82, 37.98], [-0.79, 4.85, 38.0], [-1.83, 2.94, 36.4], [-5.17, 1.06, 36.38], [-6.34, -0.95, 34.36]], "relaxed_positions_A": [[-2.17, 1.26, 6.85], [-4.35, 2.51, 7.32], [-4.35, 0.0, 9.25], [-2.17, 1.26, 11.09], [-4.35, 2.51, 11.98], [-2.18, 1.26, 13.76], [-4.35, 2.51, 14.62], [-4.35, 0.0, 16.47], [-2.18, 1.26, 18.31], [-4.35, 2.51, 19.18], [-2.18, 1.26, 20.96], [-4.35, 2.51, 21.83], [-4.35, 0.0, 23.67], [-2.18, 1.26, 25.51], [-4.35, 2.51, 26.38], [-2.18, 1.26, 28.16], [-4.35, 2.49, 29.01], [-4.37, 0.04, 30.93], [-2.02, 1.22, 32.76], [-3.36, 1.03, 34.76], [-4.35, 5.02, 6.85], [-6.53, -1.26, 7.32], [-6.53, 3.77, 9.25], [-4.35, 5.02, 11.09], [0.0, 2.51, 11.98], [-4.35, -2.51, 13.76], [0.0, 2.51, 14.62], [0.0, 0.0, 16.47], [-4.35, -2.51, 18.31], [0.0, 2.51, 19.18], [-4.35, -2.51, 20.96], [0.0, 2.51, 21.83], [0.0, 0.0, 23.67], [-4.35, -2.51, 25.51], [0.0, 2.51, 26.38], [-4.35, -2.51, 28.16], [-6.52, -1.25, 29.03], [-6.51, 3.75, 30.82], [-4.4, -2.52, 32.78], [-3.14, 3.93, 34.58], [-6.53, 1.26, 6.85], [-2.17, 6.28, 7.32], [-2.17, 3.77, 9.25], [-6.53, 1.26, 11.09], [-2.18, 6.28, 11.98], [0.0, 5.03, 13.76], [-2.18, 6.28, 14.62], [-2.18, 3.77, 16.47], [0.0, 5.03, 18.31], [-2.18, 6.28, 19.18], [0.0, 5.03, 20.96], [-2.18, 6.28, 21.83], [-2.18, 3.77, 23.67], [0.0, 5.03, 25.51], [-2.18, 6.28, 26.38], [0.0, 5.03, 28.16], [-2.2, -1.26, 29.04], [-2.2, 3.74, 30.89], [-0.08, 5.03, 32.67], [-2.21, -1.27, 33.37], [-6.19, 2.97, 54.6], [-4.02, 2.98, 53.15], [-0.79, 1.09, 53.18], [-1.88, -0.8, 51.58], [-5.11, -2.68, 51.57], [-6.22, 2.98, 49.99], [-2.94, 1.09, 49.98], [-0.77, 1.09, 48.18], [-4.04, 2.98, 48.18], [-5.12, -2.68, 46.38], [-1.86, -0.79, 46.38], [-2.95, 1.09, 44.79], [-6.21, 2.98, 44.79], [-0.77, 1.09, 43.2], [-4.04, 2.98, 43.2], [-1.86, -0.79, 41.4], [-5.13, -2.68, 41.4], [-6.2, 2.98, 39.6], [-2.96, 1.09, 39.58], [-4.03, 2.99, 37.99], [-0.78, 1.08, 38.0], [-1.85, -0.81, 36.39], [-5.14, -2.66, 36.44], [-6.1, 3.09, 34.6], [-6.19, -0.79, 54.6], [-4.02, -0.79, 53.15], [-0.79, 4.86, 53.18], [-1.88, 2.97, 51.58], [-5.11, 1.09, 51.57], [-6.22, -0.79, 49.99], [-2.94, 4.86, 49.98], [-0.77, 4.86, 48.18], [-4.04, -0.79, 48.18], [-5.12, 1.09, 46.38], [-1.86, 2.98, 46.38], [-2.95, 4.86, 44.79], [-6.21, -0.79, 44.79], [-0.77, 4.86, 43.2], [-4.04, -0.79, 43.2], [-1.86, 2.98, 41.4], [-5.13, 1.09, 41.4], [-6.21, -0.79, 39.58], [-2.95, 4.86, 39.59], [-4.03, -0.79, 37.97], [-0.78, 4.88, 38.02], [-1.82, 2.98, 36.42], [-5.17, 1.09, 36.4], [-6.34, -0.97, 34.33]], "largest_force_eV_per_A": 0.038}, "notes_on_the_results": {"warnings": ["In the slab of NaYS₂, the elements' potentials have shifted from the bulk's by amounts that differ by 0.36 eV, and their mean places its edges.", "NaYS₂'s bare levels, and so the dipole, are those of its partly filled plane, and may be far from a real surface's. So may the line-up, where the crystals hardly bond.", "The joined cell has rearranged, moving an atom of Ag in Ag₂BaS₂ by 4.2 Å, and another search could end elsewhere.", "The crystals have begun to react or mix, and the values include that. These atoms have lost at least half of their shortest bonds to their own crystal, and are bonded to the other: 2 Ag of Ag₂BaS₂ (from S to S) and 1 S of Ag₂BaS₂ (from Ag to Na)."]}, "run_times": ["structure search with the learned potential PET-MAD and D3 (108 atoms): 229 s on 16 vCPUs (AMD EPYC).", "r²SCAN+rVV10 potentials and edges of a bulk crystal in our DFT code, 2 runs (4 to 5 atoms): 6 s each on 16 vCPUs (AMD EPYC).", "HSE06 band edges of a bulk crystal in our DFT code, 2 runs (4 to 5 atoms): 6 to 7 s each on 16 vCPUs (AMD EPYC).", "r²SCAN+rVV10 relaxation of a slab in our DFT code, 3 runs (48 to 108 atoms): 30 to 439 s each on 16 vCPUs (AMD EPYC).", "r²SCAN+rVV10 single point of a slab in our DFT code, 3 runs (48 to 108 atoms): 39 to 193 s each on 16 vCPUs (AMD EPYC, Intel Xeon)."]}